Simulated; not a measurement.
{"formula": "BaCe2Si2S8", "space_group": "Cc", "property": "Bader charges", "method": {"name": "r²SCAN+rVV10, with Bader's analysis of the density", "program": "our DFT code", "known_error": "In our tests on over 100 crystals, our DFT code's and VASP's mean charges of an element differed by 0.01 e in the median, and by about 0.3 e at most, in perchlorates, where our DFT code's match a calculation with all the electrons."}, "notes": ["Sites are numbered by element in the order of the structure's list, and are given only where an element's atoms differ by 0.05 e or more.", "A Bader charge is not an oxidation state: in a salt it's usually smaller, and in an alloy it also counts how the atoms share the space.", "Our own script averages the atoms' charges, and gives any maximum of the density on a bond between two like atoms of a non-metal or metalloid to those atoms.", "The remaining notes are on the crystal's structure and ground state.", "r²SCAN leaves the 4f electron of trivalent Ce at the Fermi level, which can make an insulator a metal. A partly filled 4f shell has several states in r²SCAN, and a calculation can end in one that is up to 0.1 eV per atom above the lowest.", "r²SCAN+rVV10 can choose the wrong magnetic order, or give one to a crystal that really has none."], "caution": "The crystal's structure or ground state is in some doubt; see the notes after the results.", "values": {"mean_charges_e": {"Ba": 1.53, "Ce": 1.95, "Si": 2.7, "S": -1.35}, "charges_of_unlike_sites_e": {"S1": -1.33, "S2": -1.36, "S3": -1.38, "S4": -1.36, "S5": -1.35, "S6": -1.33, "S7": -1.37, "S8": -1.36}, "mean_basin_volumes_Å3": {"Ba": 26.9, "Ce": 20.5, "Si": 5.5, "S": 30.6}}, "structure": {"cell": {"a": 15.465, "b": 9.276, "c": 10.284, "beta": 118.57}, "sites": [["Ba", "4a", 0, 0.073, 0], ["Ce", "4a", 0.1742, 0.443, 0.4846], ["Ce", "4a", 0.3293, 0.0962, 0.9871], ["Si", "4a", 0.0885, 0.2698, 0.7214], ["Si", "4a", 0.2592, 0.2376, 0.2578], ["S", "4a", 0.0057, 0.4036, 0.7873], ["S", "4a", 0.0104, 0.2727, 0.4841], ["S", "4a", 0.1076, 0.0648, 0.8182], ["S", "4a", 0.1197, 0.3325, 0.1823], ["S", "4a", 0.235, 0.3482, 0.7934], ["S", "4a", 0.2614, 0.0221, 0.1911], ["S", "4a", 0.3274, 0.2358, 0.4947], ["S", "4a", 0.3332, 0.3625, 0.1655]], "relaxed_in": "r²SCAN+rVV10", "starting_structure": "a guess, made by putting other elements into another crystal's structure, and relaxing or resizing it with learned potentials"}, "ground_state": {"method": "r²SCAN+rVV10", "program": "our DFT code", "energy_above_hull_meV_per_atom": 0, "magnetic_order": "ferromagnetic", "kind_of_order_is_decided_in_this_method": false}, "notes_on_the_results": {"notes": ["The remaining notes are on the crystal's structure and ground state.", "The magnetic order is undecided, since the lowest states are too close to rank with confidence.", "Beside the open 4f shell of trivalent Ce, the gap in r²SCAN+rVV10 usually opens at the 4f levels, and one of this size was typically a third of HSE06's in our tests."]}, "run_times": {"this_property": ["Our DFT code, r²SCAN+rVV10 single point with Bader charges (26 atoms, 60 k-points, spin-polarised): 17 min on 16 vCPUs (Intel Xeon)."]}}